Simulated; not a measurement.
{"material": "I4/mmm Ca₄P₂O(001) on P6₃/mmc MoS₂(0001)", "family": "junctions of semiconductors and insulators", "design": {"substrate": "MoS2", "film": "Ca4P2O", "fit": 1}, "method": "One abrupt interface between two stoichiometric slabs in vacuum, at 0 K, with the film strained to the substrate. Indices are on the axes of each space group's standard setting. Each crystal was relaxed beforehand in r²SCAN+rVV10 in VASP. The learned potential PET-MAD ranked its faces and endings, and with D3 chose the arrangement, and but for magnetic metals and some other magnets set the film's thinning and inner displacements and each slab's far face, which DFT holds as they are. r²SCAN+rVV10 in our DFT code (PAW, 480 eV, dipole correction) relaxed up to 6 Å on each side of the interface, and the same atoms of each slab alone, for up to three pairs of endings. The values are those of the pair with the highest work of separation less the cost of its two cuts, which is the potential's less what the bare slabs gain in DFT. Band edges are those of the unstrained bulk crystals in HSE06, plus any spin–orbit shift from r²SCAN in VASP, lined up by the atoms' potentials in each slab's middle, and followed to the interface along any field there.", "check_against_measurements": {"summary": "The valence offsets were compared with published measurements on 103 pairs, whatever face was measured, and the conduction offsets on 40, many of them derived from measured gaps. They were 0.91 and 0.93 eV off (root mean square). Half of the valence offsets were within 0.38 eV, but 19 missed by over 1 eV, and the worst by 3.9 eV. Sorted afterwards, those with a face that is said to be made neutral by a partly filled plane, or with a warning of a field, did no better than predicting no change, and those with a gap of over 6 eV were about 1.2 eV off. The work and the dipole are unchecked. About a fifth of the library was added after this comparison: most of its magnets, ordered alloys and semimetals, every crystal of over 24 atoms, and those with Pr, Nd or a noble gas.", "properties": {"valence offset": {"bar": "missed, with a mean error in a change of 0.92 eV, against a bar of 0.35 and 1.76 for predicting no change", "least_change_taken_as_resolved": "0.95 eV"}, "conduction offset": {"bar": "missed, with a mean error in a change of 0.70 eV, against a bar of 0.35 and 1.42 for predicting no change", "least_change_taken_as_resolved": "0.95 eV"}}}, "known_limit": "Our DFT code often warns that a k-mesh, which is shifted off Γ, lacks the crystal's symmetry. For 107 bulk crystals with that warning, the HSE06 gaps were within 0.1 eV of VASP's. Its effect on the slabs is untested.", "warnings": ["Nothing tests how far the two crystals would react in time, or whether this interface could be grown. Other faces, endings or oxygen contents can give very different values."], "caution": "Some of these results are doubtful; see the notes after them.", "substrate": {"formula": "MoS2", "space_group": "P6_3/mmc", "lattice_lengths_A": [3.175, 3.175, 12.402], "face": "(0001)", "cells_in_the_ending": 1, "outer_planes_before_relaxing": "S, Mo at 1.6 Å", "on_the_relaxed_bare_face": "each element's outermost atom lies at a depth of 0.0 Å for S and 1.6 Å for Mo", "hse06_gap_eV": 1.45, "r2scan_rvv10_gap_without_spin_orbit_coupling_eV": 1.01, "spin_orbit_coupling_included": true, "bare_ionisation_energy_eV": 5.73, "bare_electron_affinity_eV": 4.29}, "film": {"formula": "Ca4P2O", "space_group": "I4/mmm", "lattice_lengths_A": [4.483, 4.483, 15.008], "face": "(001)", "cells_in_the_ending": 1, "outer_planes_before_relaxing": "Ca, P at 0.6 Å, Ca₂O at 2.6 Å", "on_the_relaxed_bare_face": "each element's outermost atom lies at a depth of 0.0 Å for Ca, 0.5 Å for P and 2.4 Å for O", "note": "The lattice lengths are the unstrained crystal's, and the bare levels the strained film's.", "hse06_gap_eV": 2.04, "r2scan_rvv10_gap_without_spin_orbit_coupling_eV": 1.58, "spin_orbit_coupling_included": false, "bare_ionisation_energy_eV": 4.11, "bare_electron_affinity_eV": 2.07}, "fit": "5 cells of Ca₄P₂O(001) on 12 of MoS₂(0001), with [1-10] along [11-20], in 104.7 Å² and 249 atoms; the film is strained by +4.1% and +0.1% in the plane and −0.8% along its normal", "values": {"valence_offset_eV": 0.49, "conduction_offset_eV": 1.08, "work_of_separation_J_per_m2": 0.55, "shortest_distance_across_A": 2.86, "interface_dipole_eV": -1.14, "alignment": "staggered (type II), with the lower conduction edge in MoS₂ and the higher valence edge in Ca₄P₂O"}, "standard_errors": {}, "definitions": {"valence_offset_eV": "The film's valence edge less the substrate's.", "conduction_offset_eV": "The film's conduction edge less the substrate's.", "work_of_separation_J_per_m2": "The energy to part the interface into two relaxed slabs, with the film still strained.", "shortest_distance_across_A": "The shortest distance between an atom of the substrate and one of the film.", "interface_dipole_eV": "How far joining raises the film's levels against the substrate's, from where a common vacuum level puts them."}, "search": ["the learned potential PET-MAD, with D3's dispersion, relaxed 32 placings, and has a work of separation of 0.73 J/m² for this one", "MoS₂ ends, before relaxing and in one cell of its face, in S, Mo at 1.6 Å", "Ca₄P₂O ends, before relaxing and in one cell of its face, in Ca, P at 0.6 Å, Ca₂O at 2.6 Å"], "other_endings": [], "bonding": "shortest distance across 2.86 Å (Ca–S, the film's atom first); contacts within 1.17 times their covalent radii and 0.7 Å of both atoms' shortest: Ca–S 9.5 per nm² at 2.86–3.27 Å", "structure": {"cell_A": [[6.35, 0.0, 0.0], [-3.175, 16.497, 0.0], [0.0, 0.0, 57.6]], "symbols": "S Mo S S Mo S S Mo S S Mo S S Mo S S Mo S S Mo S S Mo S S Mo S S Mo S S Mo S S Mo S S Mo S S Mo S S Mo S S Mo S S Mo S S Mo S S Mo S S Mo S S Mo S S Mo S S Mo S S Mo S S Mo S S Mo S S Mo S S Mo S S Mo S S Mo S S Mo S S Mo S S Mo S S Mo S S Mo S S Mo S S Mo S S Mo S S Mo S S Mo S S Mo S S Mo S S Mo S S Mo S S Mo S S Mo S S Mo S S Mo S Ca P Ca Ca O P Ca Ca P Ca Ca O P Ca Ca P Ca Ca O P Ca Ca P Ca Ca O P Ca Ca P Ca Ca O P Ca Ca P Ca Ca O P Ca Ca P Ca Ca O P Ca Ca P Ca Ca O P Ca Ca P Ca Ca O P Ca Ca P Ca Ca O P Ca Ca P Ca Ca O P Ca Ca P Ca Ca O P Ca Ca P Ca Ca O P Ca Ca P Ca Ca O P Ca Ca P Ca Ca O P Ca", "substrate_atoms": 144, "positions_from_the_learned_potential_A": [[1.59, 0.92, 6.67], [-0.0, 1.83, 8.22], [1.59, 0.92, 9.78], [-0.0, 1.83, 12.83], [1.59, 0.92, 14.38], [-0.0, 1.83, 15.94], [1.59, 0.92, 19.03], [-0.0, 1.83, 20.58], [1.59, 0.92, 22.14], [0.01, 1.82, 25.15], [1.59, 0.92, 26.74], [-0.0, 1.86, 28.28], [4.76, 0.92, 6.67], [3.17, 1.83, 8.22], [4.76, 0.92, 9.78], [3.17, 1.83, 12.83], [4.76, 0.92, 14.38], [3.17, 1.83, 15.94], [4.76, 0.92, 19.03], [3.17, 1.83, 20.58], [4.76, 0.92, 22.14], [3.17, 1.82, 25.15], [4.76, 0.93, 26.71], [3.17, 1.85, 28.28], [3.17, 3.67, 6.67], [1.59, 4.58, 8.22], [3.17, 3.67, 9.78], [1.59, 4.58, 12.83], [3.17, 3.67, 14.38], [1.59, 4.58, 15.94], [3.17, 3.67, 19.03], [1.59, 4.58, 20.58], [3.17, 3.67, 22.14], [1.59, 4.58, 25.13], [3.18, 3.67, 26.69], [1.59, 4.6, 28.22], [1.59, 6.42, 6.67], [-0.0, 7.33, 8.22], [1.59, 6.42, 9.78], [-0.0, 7.33, 12.83], [1.59, 6.42, 14.38], [-0.0, 7.33, 15.94], [1.59, 6.42, 19.03], [-0.0, 7.33, 20.58], [1.59, 6.42, 22.14], [0.0, 7.33, 25.09], [1.58, 6.42, 26.67], [-0.02, 7.34, 28.21], [-0.0, 9.17, 6.67], [-1.59, 10.08, 8.22], [-0.0, 9.17, 9.78], [-1.59, 10.08, 12.83], [-0.0, 9.16, 14.38], [-1.59, 10.08, 15.94], [-0.0, 9.16, 19.03], [-1.59, 10.08, 20.58], [-0.0, 9.16, 22.14], [-1.59, 10.09, 25.1], [-0.02, 9.16, 26.66], [-1.59, 10.06, 28.23], [-0.0, 3.67, 6.67], [4.76, 4.58, 8.22], [-0.0, 3.67, 9.78], [4.76, 4.58, 12.83], [-0.0, 3.67, 14.38], [4.76, 4.58, 15.94], [-0.0, 3.67, 19.03], [4.76, 4.58, 20.58], [-0.0, 3.67, 22.14], [4.76, 4.56, 25.1], [-0.01, 3.67, 26.68], [4.76, 4.62, 28.21], [4.76, 6.42, 6.67], [3.17, 7.33, 8.22], [4.76, 6.42, 9.78], [3.17, 7.33, 12.83], [4.76, 6.42, 14.38], [3.17, 7.33, 15.94], [4.76, 6.42, 19.03], [3.17, 7.33, 20.58], [4.76, 6.42, 22.14], [3.16, 7.34, 25.09], [4.76, 6.42, 26.63], [3.18, 7.34, 28.21], [3.17, 9.17, 6.67], [1.59, 10.08, 8.22], [3.17, 9.17, 9.78], [1.59, 10.08, 12.83], [3.17, 9.16, 14.38], [1.59, 10.08, 15.94], [3.17, 9.16, 19.03], [1.59, 10.08, 20.58], [3.17, 9.16, 22.14], [1.59, 10.11, 25.12], [3.19, 9.16, 26.66], [1.58, 10.05, 28.21], [1.59, 11.92, 6.67], [-0.0, 12.83, 8.22], [1.59, 11.92, 9.78], [-0.0, 12.83, 12.83], [1.59, 11.91, 14.38], [-0.0, 12.83, 15.94], [1.59, 11.91, 19.03], [-0.0, 12.83, 20.58], [1.59, 11.91, 22.14], [0.0, 12.85, 25.14], [1.59, 11.93, 26.7], [-0.02, 12.81, 28.27], [-0.0, 14.66, 6.67], [-1.59, 15.58, 8.22], [-0.0, 14.67, 9.78], [-1.59, 15.58, 12.83], [-0.0, 14.66, 14.38], [-1.59, 15.58, 15.94], [-0.0, 14.66, 19.03], [-1.59, 15.58, 20.58], [-0.0, 14.66, 22.14], [-1.58, 15.58, 25.17], [0.0, 14.66, 26.72], [-1.58, 15.57, 28.29], [-1.59, 11.92, 6.67], [3.17, 12.83, 8.22], [-1.59, 11.92, 9.78], [3.17, 12.83, 12.83], [-1.59, 11.91, 14.38], [3.17, 12.83, 15.94], [-1.59, 11.91, 19.03], [3.17, 12.83, 20.58], [-1.59, 11.91, 22.14], [3.17, 12.85, 25.14], [-1.59, 11.9, 26.69], [3.19, 12.82, 28.27], [3.17, 14.66, 6.67], [1.59, 15.58, 8.22], [3.17, 14.67, 9.78], [1.59, 15.58, 12.83], [3.17, 14.66, 14.38], [1.59, 15.58, 15.94], [3.17, 14.66, 19.03], [1.59, 15.58, 20.58], [3.17, 14.66, 22.14], [1.59, 15.58, 25.16], [3.18, 14.66, 26.72], [1.59, 15.59, 28.28], [-1.71, 13.89, 50.93], [1.46, 13.87, 50.49], [-0.12, 15.53, 48.46], [-0.12, 12.23, 48.46], [-1.71, 13.88, 48.5], [1.46, 13.88, 46.43], [-1.71, 13.88, 45.87], [1.47, 13.88, 43.58], [-1.71, 13.88, 43.01], [-0.12, 12.23, 41.0], [-0.12, 15.53, 41.0], [1.47, 13.89, 41.0], [-1.71, 13.88, 38.99], [1.47, 13.88, 38.42], [-1.71, 13.88, 36.13], [1.47, 13.88, 35.57], [-0.13, 15.56, 33.52], [-0.13, 12.26, 33.6], [-1.71, 13.91, 33.66], [1.46, 13.96, 31.61], [-1.7, 13.89, 30.92], [1.47, 4.0, 50.93], [4.64, 3.98, 50.49], [3.05, 5.63, 48.46], [3.05, 2.33, 48.46], [1.47, 3.98, 48.5], [4.64, 3.99, 46.43], [1.47, 3.99, 45.87], [4.64, 3.99, 43.58], [1.47, 3.99, 43.01], [3.05, 2.34, 41.0], [3.05, 5.64, 41.0], [4.64, 3.99, 41.0], [1.46, 3.99, 38.99], [4.64, 3.99, 38.42], [1.47, 3.99, 36.13], [4.64, 3.99, 35.57], [3.06, 5.62, 33.57], [3.06, 2.3, 33.58], [1.47, 3.95, 33.62], [4.64, 3.88, 31.62], [1.47, 3.87, 31.06], [4.64, 0.7, 50.93], [1.46, 0.68, 50.49], [-0.12, 2.33, 48.46], [3.05, 15.53, 48.46], [4.64, 0.69, 48.5], [1.46, 0.69, 46.43], [4.64, 0.69, 45.87], [1.47, 0.69, 43.58], [4.64, 0.69, 43.01], [3.05, 15.53, 41.0], [-0.12, 2.34, 41.0], [1.47, 0.69, 41.0], [4.64, 0.69, 38.99], [1.47, 0.69, 38.42], [4.64, 0.69, 36.13], [1.47, 0.69, 35.57], [-0.12, 2.3, 33.59], [3.05, 15.54, 33.54], [4.64, 0.68, 33.73], [1.44, 0.7, 31.6], [4.71, 0.78, 30.79], [1.47, 10.59, 50.93], [-1.71, 10.57, 50.49], [3.05, 12.23, 48.46], [3.05, 8.93, 48.46], [1.47, 10.58, 48.5], [-1.71, 10.58, 46.43], [1.47, 10.59, 45.87], [-1.71, 10.58, 43.58], [1.47, 10.58, 43.01], [3.05, 8.94, 41.0], [3.05, 12.23, 41.0], [-1.71, 10.59, 41.0], [1.46, 10.58, 38.99], [-1.71, 10.59, 38.42], [1.47, 10.58, 36.13], [-1.71, 10.58, 35.57], [3.07, 12.25, 33.59], [3.06, 8.92, 33.31], [1.47, 10.6, 33.46], [-1.7, 10.83, 31.56], [1.45, 11.12, 30.89], [4.64, 7.3, 50.93], [1.46, 7.28, 50.49], [-0.12, 8.93, 48.46], [-0.12, 5.63, 48.46], [4.64, 7.28, 48.5], [1.46, 7.28, 46.43], [4.64, 7.29, 45.87], [1.47, 7.29, 43.58], [4.64, 7.28, 43.01], [-0.12, 5.64, 41.0], [-0.12, 8.94, 41.0], [1.47, 7.29, 41.0], [4.64, 7.28, 38.99], [1.47, 7.29, 38.42], [4.64, 7.29, 36.13], [1.47, 7.28, 35.57], [-0.12, 8.92, 33.33], [-0.11, 5.63, 33.58], [4.65, 7.27, 33.54], [1.46, 7.04, 31.54], [4.69, 6.7, 30.73]], "relaxed_positions_A": [[1.59, 0.92, 6.67], [-0.0, 1.83, 8.22], [1.59, 0.92, 9.78], [0.0, 1.83, 12.83], [1.59, 0.92, 14.38], [0.0, 1.83, 15.94], [1.59, 0.92, 19.03], [0.0, 1.83, 20.58], [1.59, 0.92, 22.14], [-0.0, 1.81, 25.23], [1.58, 0.91, 26.81], [-0.01, 1.85, 28.36], [4.76, 0.92, 6.67], [3.17, 1.83, 8.22], [4.76, 0.92, 9.78], [3.17, 1.83, 12.83], [4.76, 0.92, 14.38], [3.17, 1.83, 15.94], [4.76, 0.92, 19.03], [3.17, 1.83, 20.58], [4.76, 0.92, 22.14], [3.16, 1.81, 25.23], [4.75, 0.92, 26.79], [3.17, 1.85, 28.36], [3.17, 3.67, 6.67], [1.59, 4.58, 8.22], [3.17, 3.67, 9.78], [1.59, 4.58, 12.83], [3.17, 3.67, 14.38], [1.59, 4.58, 15.94], [3.17, 3.67, 19.03], [1.59, 4.58, 20.58], [3.17, 3.67, 22.14], [1.58, 4.57, 25.2], [3.18, 3.66, 26.76], [1.58, 4.6, 28.3], [1.59, 6.42, 6.67], [-0.0, 7.33, 8.22], [1.59, 6.42, 9.78], [0.0, 7.33, 12.83], [1.59, 6.42, 14.38], [0.0, 7.33, 15.94], [1.59, 6.42, 19.03], [0.0, 7.33, 20.58], [1.59, 6.42, 22.14], [-0.0, 7.33, 25.16], [1.58, 6.43, 26.74], [-0.03, 7.33, 28.28], [-0.0, 9.17, 6.67], [-1.59, 10.08, 8.22], [-0.0, 9.17, 9.78], [-1.59, 10.08, 12.83], [0.0, 9.16, 14.38], [-1.59, 10.08, 15.94], [0.0, 9.16, 19.03], [-1.59, 10.08, 20.58], [0.0, 9.16, 22.14], [-1.6, 10.09, 25.16], [-0.03, 9.16, 26.72], [-1.59, 10.06, 28.3], [-0.0, 3.67, 6.67], [4.76, 4.58, 8.22], [-0.0, 3.67, 9.78], [4.76, 4.58, 12.83], [0.0, 3.67, 14.38], [4.76, 4.58, 15.94], [0.0, 3.67, 19.03], [4.76, 4.58, 20.58], [0.0, 3.67, 22.14], [4.75, 4.55, 25.17], [-0.02, 3.66, 26.75], [4.76, 4.6, 28.29], [4.76, 6.42, 6.67], [3.17, 7.33, 8.22], [4.76, 6.42, 9.78], [3.17, 7.33, 12.83], [4.76, 6.42, 14.38], [3.17, 7.33, 15.94], [4.76, 6.42, 19.03], [3.17, 7.33, 20.58], [4.76, 6.42, 22.14], [3.16, 7.33, 25.16], [4.76, 6.41, 26.69], [3.18, 7.33, 28.28], [3.17, 9.17, 6.67], [1.59, 10.08, 8.22], [3.17, 9.17, 9.78], [1.59, 10.08, 12.83], [3.17, 9.16, 14.38], [1.59, 10.08, 15.94], [3.17, 9.16, 19.03], [1.59, 10.08, 20.58], [3.17, 9.16, 22.14], [1.58, 10.1, 25.2], [3.19, 9.16, 26.72], [1.58, 10.04, 28.28], [1.59, 11.92, 6.67], [-0.0, 12.83, 8.22], [1.59, 11.92, 9.78], [0.0, 12.83, 12.83], [1.59, 11.91, 14.38], [0.0, 12.83, 15.94], [1.59, 11.91, 19.03], [0.0, 12.83, 20.58], [1.59, 11.91, 22.14], [-0.0, 12.84, 25.23], [1.58, 11.92, 26.79], [-0.03, 12.8, 28.36], [-0.0, 14.66, 6.67], [-1.59, 15.58, 8.22], [-0.0, 14.67, 9.78], [-1.59, 15.58, 12.83], [0.0, 14.66, 14.38], [-1.59, 15.58, 15.94], [0.0, 14.66, 19.03], [-1.59, 15.58, 20.58], [0.0, 14.66, 22.14], [-1.59, 15.58, 25.26], [-0.01, 14.66, 26.81], [-1.59, 15.57, 28.38], [-1.59, 11.92, 6.67], [3.17, 12.83, 8.22], [-1.59, 11.92, 9.78], [3.17, 12.83, 12.83], [-1.59, 11.91, 14.38], [3.17, 12.83, 15.94], [-1.59, 11.91, 19.03], [3.17, 12.83, 20.58], [-1.59, 11.91, 22.14], [3.16, 12.84, 25.23], [-1.59, 11.89, 26.76], [3.19, 12.8, 28.36], [3.17, 14.66, 6.67], [1.59, 15.58, 8.22], [3.17, 14.67, 9.78], [1.59, 15.58, 12.83], [3.17, 14.66, 14.38], [1.59, 15.58, 15.94], [3.17, 14.66, 19.03], [1.59, 15.58, 20.58], [3.17, 14.66, 22.14], [1.58, 15.57, 25.25], [3.17, 14.66, 26.81], [1.58, 15.57, 28.37], [-1.69, 13.9, 50.88], [1.48, 13.88, 50.44], [-0.11, 15.53, 48.41], [-0.11, 12.23, 48.41], [-1.7, 13.89, 48.45], [1.48, 13.89, 46.38], [-1.7, 13.89, 45.82], [1.48, 13.89, 43.53], [-1.7, 13.89, 42.96], [-0.11, 12.24, 40.95], [-0.11, 15.54, 40.95], [1.48, 13.89, 40.95], [-1.7, 13.89, 38.94], [1.48, 13.89, 38.37], [-1.7, 13.89, 36.08], [1.48, 13.89, 35.52], [-0.11, 15.55, 33.48], [-0.12, 12.26, 33.56], [-1.7, 13.91, 33.52], [1.48, 13.92, 31.55], [-1.71, 13.83, 30.97], [1.48, 4.0, 50.88], [4.65, 3.98, 50.44], [3.07, 5.64, 48.41], [3.06, 2.34, 48.41], [1.48, 3.99, 48.45], [4.65, 3.99, 46.38], [1.48, 3.99, 45.82], [4.65, 3.99, 43.53], [1.48, 3.99, 42.96], [3.07, 2.34, 40.95], [3.07, 5.64, 40.95], [4.65, 3.99, 40.95], [1.48, 3.99, 38.94], [4.65, 3.99, 38.37], [1.48, 3.99, 36.08], [4.65, 3.99, 35.52], [3.06, 5.63, 33.54], [3.07, 2.32, 33.55], [1.48, 3.97, 33.56], [4.66, 3.92, 31.57], [1.47, 3.93, 31.09], [4.65, 0.7, 50.88], [1.48, 0.68, 50.44], [-0.11, 2.34, 48.41], [3.06, 15.53, 48.41], [4.65, 0.69, 48.45], [1.48, 0.69, 46.38], [4.65, 0.69, 45.82], [1.48, 0.69, 43.53], [4.65, 0.69, 42.96], [3.07, 15.54, 40.95], [-0.11, 2.34, 40.95], [1.48, 0.69, 40.95], [4.65, 0.69, 38.94], [1.48, 0.69, 38.37], [4.65, 0.69, 36.08], [1.48, 0.69, 35.52], [-0.11, 2.32, 33.56], [3.07, 15.55, 33.49], [4.65, 0.69, 33.54], [1.48, 0.74, 31.55], [4.67, 0.81, 30.92], [1.48, 10.6, 50.88], [-1.7, 10.58, 50.44], [3.07, 12.23, 48.41], [3.06, 8.94, 48.41], [1.48, 10.59, 48.45], [-1.7, 10.59, 46.38], [1.48, 10.59, 45.82], [-1.7, 10.59, 43.53], [1.48, 10.59, 42.96], [3.07, 8.94, 40.95], [3.07, 12.24, 40.95], [-1.7, 10.59, 40.95], [1.48, 10.59, 38.94], [-1.7, 10.59, 38.37], [1.48, 10.59, 36.08], [-1.7, 10.59, 35.52], [3.07, 12.26, 33.56], [3.06, 8.93, 33.33], [1.48, 10.61, 33.39], [-1.7, 10.77, 31.51], [1.47, 11.01, 30.97], [4.65, 7.3, 50.88], [1.48, 7.28, 50.44], [-0.11, 8.93, 48.41], [-0.11, 5.64, 48.41], [4.65, 7.29, 48.45], [1.48, 7.29, 46.38], [4.65, 7.29, 45.82], [1.48, 7.29, 43.53], [4.65, 7.29, 42.96], [-0.11, 5.64, 40.95], [-0.11, 8.94, 40.95], [1.48, 7.29, 40.95], [4.65, 7.29, 38.94], [1.48, 7.29, 38.37], [4.65, 7.29, 36.08], [1.48, 7.29, 35.52], [-0.11, 8.93, 33.35], [-0.1, 5.63, 33.55], [4.65, 7.27, 33.39], [1.47, 7.09, 31.51], [4.68, 6.89, 30.89]], "largest_force_eV_per_A": 0.035}, "notes_on_the_results": {"warnings": ["The joined cell has next to no gap in r²SCAN, so the offsets depend on how the states there are filled."]}, "run_times": ["structure search with the learned potential PET-MAD and D3 (249 atoms): 380 s on 16 vCPUs (AMD EPYC).", "r²SCAN+rVV10 potentials and edges of a bulk crystal in our DFT code, 2 runs (6 to 7 atoms): 5 s each on 16 vCPUs (AMD EPYC, Intel Xeon).", "HSE06 band edges of a bulk crystal in our DFT code, 2 runs (6 to 7 atoms): 6 s each on 16 vCPUs (AMD EPYC).", "r²SCAN+rVV10 relaxation of a slab in our DFT code (249 atoms): 2,432 s on 60 vCPUs (Intel Xeon).", "r²SCAN+rVV10 single point of a slab in our DFT code (249 atoms): 762 s on 60 vCPUs (Intel Xeon).", "r²SCAN+rVV10 relaxation of a slab in our DFT code, 2 runs (105 to 144 atoms): 114 to 119 s each on 16 vCPUs (AMD EPYC).", "r²SCAN+rVV10 single point of a slab in our DFT code, 2 runs (105 to 144 atoms): 84 to 168 s each on 16 vCPUs (AMD EPYC, Intel Xeon)."]}